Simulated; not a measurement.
{"formula": "Ba4YSbO8", "space_group": "Cmmm", "property": "band gap", "method": {"name": "HSE06, without phonons or spin–orbit coupling, but for the values that name the coupling", "program": "dft"}, "notes": ["The change that spin–orbit coupling makes to the gap is from HSE06 made self-consistent with it.", "Coordinates of k are in the reciprocal axes of the conventional cell."], "structure": {"cell": {"a": 5.933, "b": 13.514, "c": 5.962}, "sites": [["Ba", "4i", 0, 0.3528, 0], ["Ba", "4j", 0, 0.1482, 0.5], ["Y", "2a", 0, 0, 0], ["Sb", "2c", 0.5, 0, 0.5], ["O", "4i", 0, 0.1661, 0], ["O", "4j", 0, 0.3495, 0.5], ["O", "8o", 0.2616, 0, 0.2672]], "relaxed_in": "r²SCAN", "starting_structure": "a guess, made by putting other elements into another crystal's structure, and relaxing or resizing it with learned potentials"}, "values": {"band_gap_eV": 4.7, "gap_type": "indirect", "valence_top_at": "zone-boundary point k = (0, 0, 0.5)", "conduction_bottom_at": "zone-boundary point k = (0, 1, 0)", "least_direct_gap_eV": 4.9, "least_direct_gap_at": "zone-boundary point k = (0, 1, 0)", "band_gap_with_spin_orbit_eV": 4.69, "least_direct_gap_with_spin_orbit_eV": 4.9}, "ground_state": {"method": "r²SCAN", "program": "dft", "energy_above_hull_meV_per_atom": 0, "band_gap_eV": 3.63, "band_gap_with_spin_orbit_eV": 3.63, "magnetic_order": "none"}, "notes_on_the_results": {"on_the_method": {"known_error": "In our tests on crystals other than halides to which it gave 4 to 6 eV, HSE06 missed 14 measured band gaps by 0.4 eV on average, nearly always too narrow, and 28 edges of absorption by as much, either way."}}, "run_times": {"this_property": ["HSE06 single point with band energies, 2 runs (14 atoms): 15 s (3×3×3 k-mesh, bands at 2 k-points) and 19 s (36 k-points, bands at 3 k-points) on 16 vCPUs (AMD EPYC).", "HSE06+SOC single point with band energies (14 atoms, 3×3×3 k-mesh, bands at 2 k-points): 1.8 min on 16 vCPUs (AMD EPYC).", "Together these used 38 vCPU-minutes."]}}